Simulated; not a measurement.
{"property": "migration barrier, by several methods", "host": "SiGe", "host_structure": "ordered zinc-blende", "defect": "interstitial Ga", "charge": 1, "unpaired_electrons": 0, "definition": "The highest point of the lowest path that was found on which the guest can travel without end in at least one direction, counted from the defect's lowest form (a form is a relaxed local minimum), at a fixed charge and spin. As for diffusion in equilibrium, the path needn't pass through that form, though a guest that starts there has to get out of it first. The guest may take a host atom's site while that atom stays beside it (within 3.3 Å for the lowest form, unless the path has a lower one, and about 4.7 Å on the way, or 0.3 Å more in the larger cell). It leaves out the energy to form the defect, and any trapping at others. That path is r²SCAN's, for travel in all three dimensions. A rough first look in r²SCAN tried the charges +3 and +1, and set aside +3, for which it had no lowest form that held its carriers. This one was taken as the only one left. It needn't be the stable one at a given Fermi level.", "in_every_method": "The structures are r²SCAN's, in fixed supercells on the host's r²SCAN lattice, and the other methods' values are at those. A method shares the doubts of those that it builds on. There is no zero-point, thermal or spin–orbit term, and the two functionals have no added dispersion term. The values are for supercells with no spin polarisation, and a state with opposite moments on two parts of the defect can be lower. A charged cell has a uniform background, and no correction, which would nearly cancel in a barrier.", "check_against_measurements": "The measured barriers were of guests and vacancies, mostly in silicon, all under 2.1 eV, and none of a halogen. RPA+ and CCSD(T) came no nearer than r²SCAN. The search can miss a lower form or path, which no later method would mend, and a measured barrier can include trapping or be along a harder direction.", "methods": [{"method": "r²SCAN", "program": "dft", "how": "Plane-wave PAW DFT, on the host's r²SCAN lattice, with the supercell fixed and all atoms free. Forms were relaxed from many starts and joined by climbing-image elastic bands, in r²SCAN at 420 eV, in 64 sites with 2×2×2 k-points. The search then went on from its low forms and hops in 216 sites with one mean-value k-point. In all it took 86 relaxations and 57 bands in r²SCAN. r²SCAN's barrier is from single points on the deciding structures, at 520 eV with 2×2×2 k-points. Those runs were made earlier, and aren't among the times below.", "known_error": "It missed 20 measured barriers in covalent semiconductors by 0.11 eV on average (at worst 0.75 too low).", "barrier_eV": 1.42}, {"method": "HSE06", "program": "dft", "how": "r²SCAN's value, plus the change from r²SCAN to HSE06 in self-consistent single points, in 64 sites at 520 eV with 2×2×2 k-points.", "known_error": "It missed 20 measured barriers in covalent semiconductors by 0.14 eV on average (at worst 0.76 too low).", "barrier_eV": 1.47}, {"method": "RPA+ on r²SCAN's orbitals", "program": "dft", "how": "r²SCAN's value, plus the change from r²SCAN to exact exchange with random-phase correlation and a local short-range correction, evaluated once on r²SCAN's orbitals. That is for the whole cell of 64 sites at 500 eV, without the cores' correlation, at the one k-point (½, ½, 0).", "known_error": "It missed 19 measured barriers in covalent semiconductors by 0.11 eV on average (at worst 0.78 too low). Another k-point moved its change by up to 0.24 eV in a test with a small gap, and by 0.03 or less in four others.", "doubts": ["Some of these results are doubtful; see the notes after them."], "barrier_eV": 1.37, "each_run_with_its_scf": ["15.4 minutes on 32 vCPUs, with 18 GiB", "16.4 minutes on 32 vCPUs, with 18 GiB"], "notes_on_the_results": {"doubts": ["r²SCAN's gap at that k-point is only 0.47 eV in one structure, and the RPA is unsure at small gaps."]}}, {"method": "RPA+ on HSE06's orbitals", "program": "dft", "how": "HSE06's value, plus the change from HSE06 to exact exchange with random-phase correlation and a local short-range correction, evaluated once on HSE06's orbitals. That is for the whole cell of 64 sites at 500 eV, without the cores' correlation, at the one k-point (½, ½, 0).", "known_error": "It missed 20 measured barriers in covalent semiconductors by 0.11 eV on average (at worst 0.77 too low). Other k-points moved its change by up to 0.05 eV in five hops in Si and Ge.", "barrier_eV": 1.38, "each_run_with_its_scf": ["20.4 minutes on 32 vCPUs, with 24 GiB", "21.6 minutes on 32 vCPUs, with 24 GiB"]}, {"method": "CCSD(T) embedded in RPA+", "program": "dft", "how": "The value in RPA+ on HSE06's orbitals, plus the change when coupled cluster with singles, doubles and perturbative triples replaces it for 66 electrons on and around 1 Ga, 4 Si and 3 Ge, in the same cell and at the same k-point. It keeps about 8 to 11 virtual natural orbitals for each occupied one, with an MP2 correction for more. The rest of the crystal stays in RPA+.", "known_error": "It missed 20 measured barriers in covalent semiconductors by 0.11 eV on average (at worst 0.73 too low). A larger region or more virtual orbitals moved it by up to 0.03 eV in five simple closed-shell hops.", "doubts": ["Some of these results are doubtful; see the notes after them."], "barrier_eV": 1.36, "each_run_with_its_scf_and_rpa": ["45.4 minutes on 60 vCPUs, with 52 GiB", "73.3 minutes on 60 vCPUs, with 56 GiB"], "notes_on_the_results": {"doubts": ["The region's orbitals weren't clearly set apart from the rest in both structures, so the two regions may not be alike.", "The program warned of embedding_orbital_count_uncertain, as given below."]}}], "warnings_in_those_runs": {"correlation_precision": "With these settings, the correlated method runs partly below double precision.", "embedding_orbital_count_uncertain": "The ccsd_t region doesn't have a well-defined number of occupied orbitals, so its energy can jump between runs."}, "structures": {"about": "r²SCAN's places in the smaller cell, in Å, of the atoms near the change, at the minimum and then at the saddle, where like atoms are paired by nearness. The saddle needn't lie beside the minimum, so the arrows needn't show a single hop, and an atom's periodic image may be nearer to the guest than the place that is shown. A star marks CCSD(T)'s region.", "unit_cell_ang": [[5.545, 0.0, 0.0], [0.0, 5.545, 0.0], [0.0, 0.0, 5.545]], "supercell_ang": [[0.0, 0.0, 11.09], [11.09, 0.0, 0.0], [0.0, 11.09, 0.0]], "atoms": ["Ga* 0.00 0.00 0.00 → -0.75 0.75 0.75", "Si* -1.44 -1.45 1.44 → -1.44 -1.50 1.45", "Si* -1.44 1.44 -1.45 → -1.44 1.45 -1.50", "Si* 1.45 1.44 1.44 → 1.50 1.45 1.45", "Si* 1.44 -1.45 -1.44 → 1.36 -1.36 -1.36", "Ge* -2.84 0.00 0.00 → -2.96 -0.11 -0.11", "Ge* 0.00 2.84 0.00 → 0.11 2.96 -0.11", "Ge* 0.00 0.00 2.84 → 0.11 -0.11 2.96", "Ge 0.00 0.00 -2.85 → 0.00 0.00 -2.78", "Ge 2.85 0.00 0.00 → 2.78 0.00 0.00", "Ge 0.00 -2.85 0.00 → 0.00 -2.78 0.00"]}, "run_times": ["r²SCAN single point, in the DFT code, 2 runs (65 atoms): 16 to 21 s each on 16 vCPUs (AMD EPYC).", "HSE06 single point, in the DFT code, 2 runs (65 atoms): 131 to 173 s each on 16 vCPUs (AMD EPYC).", "RPA+ single point on r²SCAN's orbitals, in the DFT code, 2 runs (65 atoms): 926 to 985 s each on 32 vCPUs (AMD EPYC).", "RPA+ single point on HSE06's orbitals, in the DFT code, 2 runs (65 atoms): 1,227 to 1,297 s each on 32 vCPUs (AMD EPYC).", "CCSD(T) within RPA+ single point on HSE06's orbitals, in the DFT code, 2 runs (65 atoms): 2,722 to 4,398 s each on 60 vCPUs (AMD EPYC, Intel Xeon)."]}